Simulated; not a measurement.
{"formula": "FrRbTe2", "space_group": "Pnma", "property": "orbital make-up of the electronic states", "method": {"name": "r²SCAN+rVV10, with Löwdin's projections of the states", "program": "our DFT code", "known_error": "In our tests on 61 crystals, our DFT code and VASP agreed within 0.05 eV on a centre and 1 point on a share nine times in ten, but another choice of orbitals often changes a share by 10 to 60% of itself, and typically moves a centre by 0.1 eV, or by 0.3 for an early metal's d and 0.7 for a metal's p."}, "notes": ["Our DFT code projects the states on free atoms' orbitals, made orthogonal by Löwdin's method, and our own script averages over energy, so counts and shares are approximate.", "A shell's centre is the mean energy of the middle 80% of its filled states, over all its element's atoms, and its marks are the means around their 10% and 90% points. Its count includes its share of the bonds, so a formally empty shell has one too.", "Energies are from the valence-band top, and states are counted down to −17 eV. A shell may have gaps between its marks, so its centre is a mean and needn't be a level. Weight in a distant band can pull a mark far out, and the centre too.", "The shares of the highest filled and the lowest empty state are means over any states that are degenerate with them. Those within 0.3 eV can differ, since a flatter band nearby can outweigh that state.", "The rest of the states lies in shells that aren't named, such as most elements' outer s, or in no orbital, as between the atoms. Most metals' empty p shells aren't projected on, so their neighbours' counts and shares take in part of that weight.", "These states are calculated without spin–orbit coupling, which would split Rb 4p and Te 5p.", "The remaining notes are on the crystal's structure and ground state.", "Nearly all the compounds of Fr from which the hull is built are copies of like elements' compounds, so a missing competing phase is likelier than usual.", "Without spin–orbit coupling, a narrow gap in r²SCAN+rVV10 of a compound of Sb, Te, Hg or Tl can be too wide as well as too narrow.", "With spin–orbit coupling a gap in r²SCAN+rVV10 is usually too narrow, so it needn't be nearer the real one than the gap without."], "values": {"filled_shells": {"Rb 4p": {"electrons_per_atom": 6.0, "centre_eV": -11.19, "lower_mark_eV": -11.5, "upper_mark_eV": -10.9}, "Te 5s": {"electrons_per_atom": 1.8, "centre_eV": -10.14, "lower_mark_eV": -11.6, "upper_mark_eV": -8.4}, "Te 5p": {"electrons_per_atom": 4.8, "centre_eV": -1.44, "lower_mark_eV": -3.6, "upper_mark_eV": -0.2}}, "shares_within_0.3_eV_of_the_valence_band_top_percent": {"Te 5p": 96, "the rest": 4}, "shares_within_0.3_eV_of_the_conduction_band_bottom_percent": {"Te 5p": 81, "Te 5s": 9, "the rest": 10}, "shares_of_the_highest_filled_state_percent": {"Te 5p": 96, "the rest": 4}, "shares_of_the_lowest_empty_state_percent": {"Te 5p": 76, "Te 5s": 11, "the rest": 14}}, "structure": {"cell": {"a": 10.369, "b": 6.726, "c": 11.673}, "sites": [["Fr", "4c", 0.0619, 0.25, 0.1263], ["Rb", "4c", 0.0991, 0.25, 0.6183], ["Te", "8d", 0.231, 0.5422, 0.3727]], "relaxed_in": "r²SCAN+rVV10", "starting_structure": "a guess, made by putting other elements into another crystal's structure, with its cell estimated from like compounds, by learned potentials and a fit to DFT's volumes"}, "ground_state": {"method": "r²SCAN+rVV10", "program": "our DFT code", "energy_above_hull_meV_per_atom": 42, "magnetic_order": "none"}, "notes_on_the_results": {"notes": ["The highest energy at which Rb 4p holds most of the states is −10.77 eV, and the next band begins 1.30 eV above that."]}, "run_times": {"this_property": ["Our DFT code, r²SCAN+rVV10 single point with density of states (16 atoms, 45 k-points, 270-point k-mesh for the density of states): 2.1 min on 16 vCPUs (Intel Xeon)."]}}